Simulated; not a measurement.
{"series": "Diffusion of Bi along interfaces of Cu (fcc)", "what_changes": "the liner or cap", "about": "These values are gathered from the members' own records, and the series may have further members that aren't given here. A pair of members is compared in the methods that have both. The methods disagree on it if two put it in opposite orders, each by more than any stated margin, and it's otherwise too close to tell if one is within that margin. Signs are counted likewise. A percentage is null where the mean size is within the margin. Agreement between methods doesn't show that they're right.", "quantities": [{"quantity": "activation energy in the easiest direction, in eV", "methods_and_checks": [{"for": ["coincidence interface of Cu(001) with TiN(001)", "coincidence interface of Cu(111) with Al-terminated α-Al2O3(0001)", "coincidence interface of Cu(111) with C-terminated 3C-SiC(-1-1-1)", "coincidence interface of Cu(111) with N-terminated TiN(111)", "coincidence interface of Cu(111) with N-terminated WC-type TaN(0001)", "coincidence interface of Cu(111) with N-terminated wurtzite AlN(000-1)", "coincidence interface of Cu(111) with O-terminated α-quartz SiO2(0001)", "coincidence interface of Cu(111) with Ru(0001)", "coincidence interface of Cu(111) with Si-terminated 3C-SiC(111)", "coincidence interface of Cu(111) with Ta-terminated WC-type TaN(0001)", "coincidence interface of Cu(111) with Ti(0001)", "coincidence interface of Cu(111) with Ti-terminated TiN(111)", "coincidence interface of Cu(111) with bcc Ta(110)", "coincidence interface of Cu(111) with β-Si3N4(0001)"], "about": "r²SCAN forms and saddles in the DFT code, from a learned potential's search, with the other methods as single points on those structures, scaled to their own lattices. They're at 0 K, with one defect in a small periodic cell. Each activation energy counts from the lowest state in its own cell, so an interface that binds the mover can have a higher one than the crystal and still carry more. H, B, C, N and O were made to travel only as interstitials. Guests weren't tried inside the liner or cap. This sort missed its lab check, of activation energies along wires' interfaces. Differences between liners or caps were off by 0.39 eV, or 128% of their measured size. Real liners and caps are often amorphous, and ours are crystals."}, {"for": ["coincidence interface of Cu(111) with two sheets of graphene"], "about": "r²SCAN+rVV10 forms and saddles in the DFT code, from a learned potential's search, with the other methods as single points on those structures, scaled to their own lattices. They're at 0 K, with one defect in a small periodic cell. Each activation energy counts from the lowest state in its own cell, so an interface that binds the mover can have a higher one than the crystal and still carry more. H, B, C, N and O were made to travel only as interstitials. Guests weren't tried inside the liner or cap. This sort missed its lab check, of activation energies along wires' interfaces. Differences between liners or caps were off by 0.39 eV, or 128% of their measured size. Real liners and caps are often amorphous, and ours are crystals."}], "members": [{"member": "coincidence interface of Cu(001) with TiN(001)", "r²SCAN": 0.95, "PBEsol": 1.01, "RPBE": 0.9}, {"member": "coincidence interface of Cu(111) with Al-terminated α-Al2O3(0001)", "note": "For Bi as an interstitial, or on a site beside an interstitial Cu atom, at the interface: the host can rebuild around it into a structure that is 0.53 eV lower in r²SCAN, at the relaxations' settings. That was set aside, so its forms here are only metastable, and a route through rebuilt ones might have a lower top. ", "r²SCAN": 2.04, "PBEsol": 2.21, "RPBE": 1.79}, {"member": "coincidence interface of Cu(111) with C-terminated 3C-SiC(-1-1-1)", "r²SCAN": 1.47, "PBEsol": 1.54, "RPBE": 1.26}, {"member": "coincidence interface of Cu(111) with N-terminated TiN(111)", "r²SCAN": 1.27, "PBEsol": 1.25, "RPBE": 1.09}, {"member": "coincidence interface of Cu(111) with N-terminated WC-type TaN(0001)", "r²SCAN": 1.24, "PBEsol": 1.25, "RPBE": 1.14}, {"member": "coincidence interface of Cu(111) with N-terminated wurtzite AlN(000-1)", "note": "For Bi as an interstitial, or on a site beside an interstitial Cu atom, at the interface: in this narrow cell it can travel through its periodic image, by a closed row of displaced atoms or by leaving a part of itself behind, which is no lone defect's route. Such forms, and the hops whose proposed paths do so, were set aside. ", "r²SCAN": 1.86, "PBEsol": 2.09, "RPBE": 1.6}, {"member": "coincidence interface of Cu(111) with O-terminated α-quartz SiO2(0001)", "r²SCAN": 1.4, "PBEsol": 1.54, "RPBE": 1.14}, {"member": "coincidence interface of Cu(111) with Ru(0001)", "note": "This cell has three times the area of our usual one for this interface, in which a defect can join its own image, so other movers' values in that one aren't strictly comparable.", "r²SCAN": 1.39, "PBEsol": 1.5, "RPBE": 1.26}, {"member": "coincidence interface of Cu(111) with Si-terminated 3C-SiC(111)", "r²SCAN": 1.75, "PBEsol": 1.77, "RPBE": 1.46}, {"member": "coincidence interface of Cu(111) with Ta-terminated WC-type TaN(0001)", "note": "For Bi in place of Cu, with one Cu vacancy, at the interface: in this narrow cell it can travel through its periodic image, by a closed row of displaced atoms or by leaving a part of itself behind, which is no lone defect's route. Such forms, and the hops whose proposed paths do so, were set aside. ", "r²SCAN": 1.29, "PBEsol": 1.23, "RPBE": 1.06}, {"member": "coincidence interface of Cu(111) with Ti(0001)", "r²SCAN": 0.8, "PBEsol": 0.88, "RPBE": 0.72}, {"member": "coincidence interface of Cu(111) with Ti-terminated TiN(111)", "r²SCAN": 0.87, "PBEsol": 0.98, "RPBE": 0.8}, {"member": "coincidence interface of Cu(111) with bcc Ta(110)", "r²SCAN": 1.49, "PBEsol": 1.58, "RPBE": 1.31}, {"member": "coincidence interface of Cu(111) with two sheets of graphene", "note": "For Bi in place of Cu, with one Cu vacancy, at the interface: in RPBE+D4, the program warns that its dispersion energy at its highest point along [-101] may not compare with other structures'. For Bi as an interstitial, or on a site beside an interstitial Cu atom, at the interface: in RPBE+D4, the program warns that its dispersion energy at its lowest form may not compare with other structures'.", "r²SCAN+rVV10": 1.46, "rev-vdW-DF2": 1.29, "RPBE+D4": 1.77}, {"member": "coincidence interface of Cu(111) with β-Si3N4(0001)", "note": "For Bi as an interstitial, or on a site beside an interstitial Cu atom, at the interface: in this narrow cell it can travel through its periodic image, by a closed row of displaced atoms or by leaving a part of itself behind, which is no lone defect's route. Such forms, and the hops whose proposed paths do so, were set aside. ", "r²SCAN": 1.87, "PBEsol": 1.95, "RPBE": 1.63}], "agreement": {"margin": 0.05, "all methods": {"on_each_member's_sign": {"agree": 15, "disagree": 0}, "on_each_pair's_order": {"agree": 78, "disagree": 0, "too_close_to_tell": 13}}, "PBEsol against r²SCAN": {"on_each_member's_sign": {"agree": 14, "disagree": 0}, "on_each_pair's_order": {"agree": 81, "disagree": 0, "too_close_to_tell": 10}, "mean_difference": 0.0779, "mean_absolute_difference_as_percent_of_the_mean_size": 6.3, "mean_absolute_difference_in_changes_between_members_as_percent_of_their_mean_size": 19.7}, "RPBE against r²SCAN": {"on_each_member's_sign": {"agree": 14, "disagree": 0}, "on_each_pair's_order": {"agree": 81, "disagree": 0, "too_close_to_tell": 10}, "mean_difference": -0.181, "mean_absolute_difference_as_percent_of_the_mean_size": 12.8, "mean_absolute_difference_in_changes_between_members_as_percent_of_their_mean_size": 21.2}}}, {"quantity": "segregation energy of the lowest state, in eV (negative where it's bound)"}, {"quantity": "activation energy in the easiest direction less the perfect crystal's, in eV", "methods_and_checks": [{"for": ["coincidence interface of Cu(001) with TiN(001)", "coincidence interface of Cu(111) with Al-terminated α-Al2O3(0001)", "coincidence interface of Cu(111) with C-terminated 3C-SiC(-1-1-1)", "coincidence interface of Cu(111) with N-terminated TiN(111)", "coincidence interface of Cu(111) with N-terminated WC-type TaN(0001)", "coincidence interface of Cu(111) with N-terminated wurtzite AlN(000-1)", "coincidence interface of Cu(111) with O-terminated α-quartz SiO2(0001)", "coincidence interface of Cu(111) with Ru(0001)", "coincidence interface of Cu(111) with Si-terminated 3C-SiC(111)", "coincidence interface of Cu(111) with Ta-terminated WC-type TaN(0001)", "coincidence interface of Cu(111) with Ti(0001)", "coincidence interface of Cu(111) with Ti-terminated TiN(111)", "coincidence interface of Cu(111) with bcc Ta(110)", "coincidence interface of Cu(111) with β-Si3N4(0001)"], "about": "r²SCAN forms and saddles in the DFT code, from a learned potential's search, with the other methods as single points on those structures, scaled to their own lattices. They're at 0 K, with one defect in a small periodic cell. Each activation energy counts from the lowest state in its own cell, so an interface that binds the mover can have a higher one than the crystal and still carry more. H, B, C, N and O were made to travel only as interstitials. Guests weren't tried inside the liner or cap. This sort missed its lab check, of activation energies along wires' interfaces. Differences between liners or caps were off by 0.39 eV, or 128% of their measured size. Real liners and caps are often amorphous, and ours are crystals."}, {"for": ["coincidence interface of Cu(111) with two sheets of graphene"], "about": "r²SCAN+rVV10 forms and saddles in the DFT code, from a learned potential's search, with the other methods as single points on those structures, scaled to their own lattices. They're at 0 K, with one defect in a small periodic cell. Each activation energy counts from the lowest state in its own cell, so an interface that binds the mover can have a higher one than the crystal and still carry more. H, B, C, N and O were made to travel only as interstitials. Guests weren't tried inside the liner or cap. This sort missed its lab check, of activation energies along wires' interfaces. Differences between liners or caps were off by 0.39 eV, or 128% of their measured size. Real liners and caps are often amorphous, and ours are crystals."}], "members": [{"member": "coincidence interface of Cu(001) with TiN(001)", "r²SCAN": -0.51, "PBEsol": -0.56, "RPBE": -0.37}, {"member": "coincidence interface of Cu(111) with Al-terminated α-Al2O3(0001)", "note": "For Bi as an interstitial, or on a site beside an interstitial Cu atom, at the interface: the host can rebuild around it into a structure that is 0.53 eV lower in r²SCAN, at the relaxations' settings. That was set aside, so its forms here are only metastable, and a route through rebuilt ones might have a lower top. ", "r²SCAN": 0.58, "PBEsol": 0.64, "RPBE": 0.52}, {"member": "coincidence interface of Cu(111) with C-terminated 3C-SiC(-1-1-1)", "r²SCAN": 0.01, "PBEsol": -0.02, "RPBE": -0.01}, {"member": "coincidence interface of Cu(111) with N-terminated TiN(111)", "r²SCAN": -0.19, "PBEsol": -0.31, "RPBE": -0.17}, {"member": "coincidence interface of Cu(111) with N-terminated WC-type TaN(0001)", "r²SCAN": -0.22, "PBEsol": -0.31, "RPBE": -0.12}, {"member": "coincidence interface of Cu(111) with N-terminated wurtzite AlN(000-1)", "note": "For Bi as an interstitial, or on a site beside an interstitial Cu atom, at the interface: in this narrow cell it can travel through its periodic image, by a closed row of displaced atoms or by leaving a part of itself behind, which is no lone defect's route. Such forms, and the hops whose proposed paths do so, were set aside. ", "PBEsol": 0.52, "RPBE": 0.33}, {"member": "coincidence interface of Cu(111) with O-terminated α-quartz SiO2(0001)", "r²SCAN": -0.06, "PBEsol": -0.02, "RPBE": -0.13}, {"member": "coincidence interface of Cu(111) with Ru(0001)", "note": "This cell has three times the area of our usual one for this interface, in which a defect can join its own image, so other movers' values in that one aren't strictly comparable.", "r²SCAN": -0.08, "PBEsol": -0.07, "RPBE": 0.0}, {"member": "coincidence interface of Cu(111) with Si-terminated 3C-SiC(111)", "r²SCAN": 0.29, "PBEsol": 0.21, "RPBE": 0.2}, {"member": "coincidence interface of Cu(111) with Ta-terminated WC-type TaN(0001)", "note": "For Bi in place of Cu, with one Cu vacancy, at the interface: in this narrow cell it can travel through its periodic image, by a closed row of displaced atoms or by leaving a part of itself behind, which is no lone defect's route. Such forms, and the hops whose proposed paths do so, were set aside. ", "r²SCAN": -0.17, "PBEsol": -0.33, "RPBE": -0.21}, {"member": "coincidence interface of Cu(111) with Ti(0001)", "r²SCAN": -0.66, "PBEsol": -0.68, "RPBE": -0.54}, {"member": "coincidence interface of Cu(111) with Ti-terminated TiN(111)", "r²SCAN": -0.59, "PBEsol": -0.58}, {"member": "coincidence interface of Cu(111) with bcc Ta(110)", "r²SCAN": 0.03, "PBEsol": 0.02, "RPBE": 0.04}, {"member": "coincidence interface of Cu(111) with two sheets of graphene", "note": "For Bi in place of Cu, with one Cu vacancy, at the interface: in RPBE+D4, the program warns that its dispersion energy at its highest point along [-101] may not compare with other structures'. For Bi as an interstitial, or on a site beside an interstitial Cu atom, at the interface: in RPBE+D4, the program warns that its dispersion energy at its lowest form may not compare with other structures'.", "r²SCAN+rVV10": -0.11, "rev-vdW-DF2": -0.08, "RPBE+D4": -0.23}, {"member": "coincidence interface of Cu(111) with β-Si3N4(0001)", "note": "For Bi as an interstitial, or on a site beside an interstitial Cu atom, at the interface: in this narrow cell it can travel through its periodic image, by a closed row of displaced atoms or by leaving a part of itself behind, which is no lone defect's route. Such forms, and the hops whose proposed paths do so, were set aside. ", "PBEsol": 0.38, "RPBE": 0.37}]}, {"quantity": "activation energy of that mover's dilute flux in the easiest direction less the perfect crystal's, in eV (with the segregation energy counted)", "methods_and_checks": [{"for": ["coincidence interface of Cu(001) with TiN(001)", "coincidence interface of Cu(111) with Al-terminated α-Al2O3(0001)", "coincidence interface of Cu(111) with C-terminated 3C-SiC(-1-1-1)", "coincidence interface of Cu(111) with N-terminated TiN(111)", "coincidence interface of Cu(111) with N-terminated WC-type TaN(0001)", "coincidence interface of Cu(111) with N-terminated wurtzite AlN(000-1)", "coincidence interface of Cu(111) with O-terminated α-quartz SiO2(0001)", "coincidence interface of Cu(111) with Ru(0001)", "coincidence interface of Cu(111) with Si-terminated 3C-SiC(111)", "coincidence interface of Cu(111) with Ta-terminated WC-type TaN(0001)", "coincidence interface of Cu(111) with Ti(0001)", "coincidence interface of Cu(111) with Ti-terminated TiN(111)", "coincidence interface of Cu(111) with bcc Ta(110)", "coincidence interface of Cu(111) with β-Si3N4(0001)"], "about": "r²SCAN forms and saddles in the DFT code, from a learned potential's search, with the other methods as single points on those structures, scaled to their own lattices. They're at 0 K, with one defect in a small periodic cell. Each activation energy counts from the lowest state in its own cell, so an interface that binds the mover can have a higher one than the crystal and still carry more. H, B, C, N and O were made to travel only as interstitials. Guests weren't tried inside the liner or cap. This sort missed its lab check, of activation energies along wires' interfaces. Differences between liners or caps were off by 0.39 eV, or 128% of their measured size. Real liners and caps are often amorphous, and ours are crystals."}, {"for": ["coincidence interface of Cu(111) with two sheets of graphene"], "about": "r²SCAN+rVV10 forms and saddles in the DFT code, from a learned potential's search, with the other methods as single points on those structures, scaled to their own lattices. They're at 0 K, with one defect in a small periodic cell. Each activation energy counts from the lowest state in its own cell, so an interface that binds the mover can have a higher one than the crystal and still carry more. H, B, C, N and O were made to travel only as interstitials. Guests weren't tried inside the liner or cap. This sort missed its lab check, of activation energies along wires' interfaces. Differences between liners or caps were off by 0.39 eV, or 128% of their measured size. Real liners and caps are often amorphous, and ours are crystals."}], "members": [{"member": "coincidence interface of Cu(001) with TiN(001)", "r²SCAN": -1.8, "PBEsol": -1.88, "RPBE": -1.62}, {"member": "coincidence interface of Cu(111) with Al-terminated α-Al2O3(0001)", "note": "For Bi as an interstitial, or on a site beside an interstitial Cu atom, at the interface: the host can rebuild around it into a structure that is 0.53 eV lower in r²SCAN, at the relaxations' settings. That was set aside, so its forms here are only metastable, and a route through rebuilt ones might have a lower top. ", "r²SCAN": -1.33, "PBEsol": -1.24, "RPBE": -1.25}, {"member": "coincidence interface of Cu(111) with C-terminated 3C-SiC(-1-1-1)", "PBEsol": -0.35}, {"member": "coincidence interface of Cu(111) with N-terminated TiN(111)", "RPBE": -0.51}, {"member": "coincidence interface of Cu(111) with N-terminated WC-type TaN(0001)", "r²SCAN": -0.32, "PBEsol": -0.35}, {"member": "coincidence interface of Cu(111) with N-terminated wurtzite AlN(000-1)", "note": "For Bi as an interstitial, or on a site beside an interstitial Cu atom, at the interface: in this narrow cell it can travel through its periodic image, by a closed row of displaced atoms or by leaving a part of itself behind, which is no lone defect's route. Such forms, and the hops whose proposed paths do so, were set aside. ", "r²SCAN": -1.37, "PBEsol": -1.43, "RPBE": -1.1}, {"member": "coincidence interface of Cu(111) with O-terminated α-quartz SiO2(0001)", "r²SCAN": -1.49, "PBEsol": -1.54, "RPBE": -1.31}, {"member": "coincidence interface of Cu(111) with Ru(0001)", "note": "This cell has three times the area of our usual one for this interface, in which a defect can join its own image, so other movers' values in that one aren't strictly comparable.", "r²SCAN": -0.57, "PBEsol": -0.56, "RPBE": -0.57}, {"member": "coincidence interface of Cu(111) with Si-terminated 3C-SiC(111)", "r²SCAN": -0.36, "PBEsol": -0.32}, {"member": "coincidence interface of Cu(111) with Ta-terminated WC-type TaN(0001)", "note": "For Bi in place of Cu, with one Cu vacancy, at the interface: in this narrow cell it can travel through its periodic image, by a closed row of displaced atoms or by leaving a part of itself behind, which is no lone defect's route. Such forms, and the hops whose proposed paths do so, were set aside. ", "r²SCAN": -0.5, "PBEsol": -0.56, "RPBE": -0.64}, {"member": "coincidence interface of Cu(111) with Ti(0001)", "r²SCAN": -1.07, "PBEsol": -1.16, "RPBE": -0.98}, {"member": "coincidence interface of Cu(111) with Ti-terminated TiN(111)", "r²SCAN": -0.99, "PBEsol": -1.01, "RPBE": -0.94}, {"member": "coincidence interface of Cu(111) with bcc Ta(110)", "PBEsol": -0.57, "RPBE": -0.63}, {"member": "coincidence interface of Cu(111) with two sheets of graphene", "note": "For Bi in place of Cu, with one Cu vacancy, at the interface: in RPBE+D4, the program warns that its dispersion energy at its highest point along [-101] may not compare with other structures'. For Bi as an interstitial, or on a site beside an interstitial Cu atom, at the interface: in RPBE+D4, the program warns that its dispersion energy at its lowest form may not compare with other structures'.", "r²SCAN+rVV10": -2.31, "rev-vdW-DF2": -2.02, "RPBE+D4": -2.4}, {"member": "coincidence interface of Cu(111) with β-Si3N4(0001)", "note": "For Bi as an interstitial, or on a site beside an interstitial Cu atom, at the interface: in this narrow cell it can travel through its periodic image, by a closed row of displaced atoms or by leaving a part of itself behind, which is no lone defect's route. Such forms, and the hops whose proposed paths do so, were set aside. ", "r²SCAN": -0.66, "PBEsol": -0.61}]}]}